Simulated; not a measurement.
{"formula": "Fr3YF7", "space_group": "Cm", "property": "relaxed structure and formation energy", "method": {"name": "r²SCAN", "program": "dft", "known_error": "On oxides and halides in our tests, it missed measured formation enthalpies by 0.07 eV per atom and volumes by 1% on average."}, "notes": ["The values with spin–orbit coupling rest on a further run, with no atom moved and the spins started along c. All the others leave it out.", "The hull is built from a list of measured and predicted phases of these elements, in the same method. Most of those were relaxed by a learned potential and then loosely by DFT, which in a few left the potential's cell as it was.", "A label such as Fr1 counts that element's sites, in the structure's order.", "Our list of phases has no other structure of this formula, so none was compared.", "Nearly all the compounds of Fr from which the hull is built are copies of like elements' compounds, so a missing competing phase is likelier than usual.", "Francium has no stable isotope, so this crystal is radioactive.", "Where the moments lie on non-metals, the gap in r²SCAN can be far narrower than a hybrid functional's.", "r²SCAN can choose the wrong magnetic order, or give one to a crystal that really has none."], "caution": "Some of these results are doubtful; see the notes after them.", "values": {"formation_energy_eV_per_atom": -3.199, "energy_above_hull_meV_per_atom": 19, "band_gap_eV": 1.19, "gap_is_direct": true, "least_direct_gap_eV": 1.19, "density_g_per_cm3": 5.63, "volume_Å3_per_atom": 23.87, "magnetic_order": "ferromagnetic", "kind_of_order_is_decided_in_this_method": false, "net_moment_μB_per_formula_unit": 1.0, "formation_energy_with_spin_orbit_eV_per_atom": -3.2, "band_gap_with_spin_orbit_eV": 1.12, "dimensions_of_bonding": 3, "is_polar": true, "nearest_neighbours_Å": {"F–F": 1.94, "Y–F": 2.16, "Fr–F": 2.98}, "neighbours": {"Fr1": "7 F at 2.98 to 3.25 Å", "Fr2": "8 F at 3.03 to 3.67 Å [2 more F at 4.18 to 4.21 Å]", "Y": "7 F at 2.16 to 2.38 Å [distorted YF₇ pentagonal bipyramid]", "F1, F2 and F3": "1 Y at 2.16 to 2.17 Å and 3 Fr at 2.98 to 3.16 Å", "F4": "1 F at 1.94 Å, 1 Y at 2.38 Å and 3 Fr (1 at 3.03, 1 at 3.11 and 1 at 3.25 Å)", "F5": "1 Y at 2.20 Å and 4 Fr at 3.04 to 3.67 Å"}, "lowest_mixture_of_other_formulas": [{"formula": "Fr3YF6", "space_group": "P2_1/c", "share_of_atoms": 0.545, "formation_energy_eV_per_atom": -3.511, "structure_is_by_analogy": true}, {"formula": "FrF2", "space_group": "I4/mmm", "share_of_atoms": 0.273, "formation_energy_eV_per_atom": -1.992, "structure_is_by_analogy": true}, {"formula": "FrY2F7", "space_group": "Cmmm", "share_of_atoms": 0.182, "formation_energy_eV_per_atom": -4.176, "structure_is_by_analogy": true}], "energy_above_that_mixture_meV_per_atom": 19}, "structure": {"cell": {"a": 10.014, "b": 10.358, "c": 6.847, "beta": 132.32}, "sites": [["Fr", "2a", 0, 0, 0], ["Fr", "4b", 0.028, 0.2619, 0.5275], ["Y", "2a", 0.4752, 0, -0.0258], ["F", "2a", 0.2118, 0, 0.5779], ["F", "2a", 0.3574, 0, 0.1485], ["F", "2a", 0.6405, 0, 0.8749], ["F", "4b", 0.2258, 0.4063, 0.387], ["F", "4b", 0.4412, 0.2101, 0.9162]], "relaxed_in": "r²SCAN", "before_relaxation": {"source": "a guess, made by putting other elements into another crystal's structure, with its cell estimated from like compounds, by learned potentials and a fit to DFT's volumes", "space_group": "Cm", "cell": {"a": 10.012, "b": 10.347, "c": 6.855, "beta": 132.14}, "sites": [["Fr", "2a", 0, 0, 0], ["Fr", "4b", 0.0306, 0.2574, 0.5322], ["Y", "2a", 0.5013, 0, 0.0156], ["F", "2a", 0.2336, 0, 0.5904], ["F", "2a", 0.3512, 0, 0.1515], ["F", "2a", 0.6558, 0, 0.8875], ["F", "4b", 0.2192, 0.3805, 0.3832], ["F", "4b", 0.4364, 0.2138, 0.9195]]}}, "notes_on_the_results": {"notes": ["DFT reaches this structure both by itself and after a learned potential has taken the relaxation's first steps. No distortion of lower symmetry was looked for, except any that an order of spins or orbitals brings, so the crystal may be unstable against one.", "The lowest orders that were compared lie within 1 meV per magnetic atom of each other, so in this method the crystal would order only below about 10 K, if at all, unless other pairs of spins couple more strongly.", "The formation energy is relative to bcc Fr (a calculated form, as the solid has never been made), hcp Y (ferromagnetic in r²SCAN, unlike the real metal; the moments lower that metal by about 40 meV per Y atom) and F₂ molecules.", "The magnetic order is undecided, since the lowest states are too close to rank with confidence.", "The gap depends on the order: in r²SCAN and on the same k-points, another state, with opposed spins and no net moment, has a gap that is 0.06 eV wider.", "The band gap is direct, at the zone-boundary point k = (0, 1, 0). Both edges of the gap belong to the minority spin. Here k is in the reciprocal axes of the conventional cell."]}, "run_times": {"relaxation_and_ground_state": ["The learned potential PET-MAD, first guess at the structure, which DFT may not use (11 atoms): 16 s on 4 vCPUs (Intel Xeon).", "r²SCAN single point, 8 runs (11 atoms): from 8 s (45 k-points, light settings) to 70 s (45 k-points, spin-polarised, light settings) on 4 vCPUs, summing to 4.5 min.", "r²SCAN single point, 11 runs (spin-polarised): from 9 s (22 atoms, 24 k-points, light settings) to 98 s (22 atoms, 75 k-points) on 16 vCPUs, summing to 5.0 min.", "r²SCAN relaxation, 3 runs (11 atoms, spin-polarised): from 31 s (45 k-points, 2 steps) to 2.7 min (160 k-points, 12 steps) on 16 vCPUs, summing to 4.6 min.", "r²SCAN single point with band energies, 2 runs (11 atoms, 150 k-points, spin-polarised): 59 s (bands at 21 k-points) and 61 s (bands at 78 k-points) on 16 vCPUs.", "r²SCAN single point with band energies (11 atoms, 3×3×3 k-mesh, bands at 14 k-points, spin-polarised): 75 s on 4 vCPUs (Intel Xeon).", "r²SCAN+SOC single point with band energies (11 atoms, 3×3×3 k-mesh, bands at 14 k-points): 1.7 min on 16 vCPUs (Intel Xeon).", "Together these used 3.9 vCPU-hours."]}}